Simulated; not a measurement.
{"formula": "Sr2Mn2O4Te", "space_group": "Pnma", "property": "altermagnetism and spin splitting", "method": {"name": "r²SCAN", "program": "dft", "known_error": "Its classing of a given order agreed with a second analysis for all 137 antiferromagnets in our tests, so it is as sure as the calculated order and structure."}, "notes": ["The values leave out spin–orbit coupling.", "The remaining notes are on the crystal's structure and ground state.", "r²SCAN can choose the wrong magnetic order, or give one to a crystal that really has none."], "caution": "The crystal's structure or ground state is in some doubt; see the notes after the results.", "values": {"is_altermagnet": false, "largest_spin_moment_within_a_sphere_μB": 3.11, "best_other_order_less_best_altermagnet_meV_per_magnetic_atom": -44}, "structure": {"cell": {"a": 9.604, "b": 10.443, "c": 6.35}, "sites": [["Sr", "8d", 0.1271, 0.0431, 0.2373], ["Mn", "4c", 0.1256, 0.25, 0.7363], ["Mn", "4c", 0.3795, 0.25, 0.5427], ["O", "8d", 0.0249, 0.1296, 0.9008], ["O", "8d", 0.2327, 0.1279, 0.5795], ["Te", "4c", 0.3804, 0.25, 0.0832]], "relaxed_in": "r²SCAN", "starting_structure": "a guess, made by putting other elements into another crystal's structure, and relaxing or resizing it with learned potentials"}, "ground_state": {"method": "r²SCAN", "program": "dft", "energy_above_hull_meV_per_atom": 0, "magnetic_order": "antiferromagnetic"}, "notes_on_the_results": {"notes": ["In the calculated order, spins are opposed in all of the Mn1–Mn2 pairs at 2.73 Å and in all at 2.75 Å. An element's sites are numbered as they come in the structure. The real crystal's pattern can be another.", "It isn't an altermagnet, since an inversion takes one spin's atoms to the other's, which makes the two spins' bands the same at every k-point. Of the orders that were searched, the best altermagnet lies 44 meV per Mn higher. That compares the best order of each sort on the structure and k-points of the search's rougher runs, and so leaves out what each gains by relaxing.", "The remaining notes are on the crystal's structure and ground state.", "Without a U, the gap in r²SCAN of a compound with moments on an open d shell can be several times too narrow."]}}